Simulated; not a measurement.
{"formula": "Ra2SrOsO6", "space_group": "I4/m", "property": "orbital make-up of the electronic states", "method": {"name": "r²SCAN, with Löwdin's projections of the states", "program": "our DFT code", "known_error": "In our tests on 61 crystals, our DFT code and VASP agreed within 0.05 eV on a centre and 1 point on a share nine times in ten, but another choice of orbitals often changes a share by 10 to 60% of itself, and typically moves a centre by 0.1 eV, or by 0.3 for an early metal's d and 0.7 for a metal's p."}, "notes": ["Our DFT code projects the states on free atoms' orbitals, made orthogonal by Löwdin's method, and our own script averages over energy, so counts and shares are approximate.", "A shell's centre is the mean energy of the middle 80% of its filled states, over all its element's atoms, and its marks are the means around their 10% and 90% points. Its count includes its share of the bonds, so a formally empty shell has one too.", "What a shell has below the lowest energy that is counted, as in the 2s bands of N, O and F, is left out, so its count can be short.", "Energies are from the Fermi level, and states are counted down to −12 eV. A shell may have gaps between its marks, so its centre is a mean and needn't be a level. Weight in a distant band can pull a mark far out, and the centre too.", "Densities of states are of both spins, and are converged to about 5%, except beside narrow peaks and in dips. Those at the Fermi level are averaged over about 0.1 eV, so beside a steep edge they take in its tail.", "The rest of the states lies in shells that aren't named, such as most elements' outer s, or in no orbital, as between the atoms. Most metals' empty p shells aren't projected on, so their neighbours' counts and shares take in part of that weight.", "The empty d shells of Ra and Sr are projected on for the shares, and not for the counts.", "The d shells of Ra and Sr are wide enough to take in part of the neighbours' states, so their weight at the Fermi level can be too high.", "These states are calculated without spin–orbit coupling, which would split Os 5d.", "The remaining notes are on the crystal's structure and ground state.", "Nearly all the compounds of Ra from which the hull is built are copies of like elements' compounds, so a missing competing phase is likelier than usual.", "Without a U, r²SCAN can turn an insulating oxide or halide with moments into a metal.", "The magnetic orders were compared without spin–orbit coupling, which is strong on Os, and can change which is lowest.", "r²SCAN can give a metal moments that are too large, or that the real one lacks, and can choose the wrong order."], "caution": "The crystal's structure or ground state is in some doubt; see the notes after the results.", "structure": {"cell": {"a": 6.116, "c": 8.649}, "sites": [["Ra", "4d", 0, 0.5, 0.25], ["Sr", "2a", 0, 0, 0], ["Os", "2b", 0, 0, 0.5], ["O", "4e", 0, 0, 0.2778], ["O", "8h", 0.2754, 0.2801, 0]], "relaxed_in": "r²SCAN", "starting_structure": "a guess, made by putting other elements into another crystal's structure, with its cell estimated from like compounds, by learned potentials and a fit to DFT's volumes"}, "values": {"filled_shells": {"Os 5d": {"electrons_per_atom": 5.0, "centre_eV": -5.33, "lower_mark_eV": -6.5, "upper_mark_eV": -0.2}, "O 2p": {"electrons_per_atom": 5.1, "centre_eV": -3.37, "lower_mark_eV": -6.1, "upper_mark_eV": -1.9}}, "states_at_the_fermi_level_per_eV_per_atom": 0.55, "mean_states_per_eV_per_atom_in_ranges_from_the_fermi_level": {"−1.5 to 0 eV": 0.13, "−0.3 to 0 eV": 0.51, "0 to 0.3 eV": 0.34, "0 to 1.5 eV": 0.27}, "shares_at_the_fermi_level_percent": {"Os 5d": 46, "O 2p": 44, "Ra 6d": 4, "Sr 4d": 2, "the rest": 3}, "states_at_the_fermi_level_per_eV_per_atom_of_its_element": {"Ra 6d": 0.11, "Sr 4d": 0.11, "Os 5d": 2.56, "O 2p": 0.41}}, "ground_state": {"method": "r²SCAN", "program": "our DFT code", "energy_above_hull_meV_per_atom": 0, "magnetic_order": "antiferromagnetic"}, "notes_on_the_results": {"notes": ["Within 1.5 eV of the Fermi level the density of states, per eV and atom and averaged over about 0.1 eV, is highest (0.57) at −0.05 eV. It stays above half of that from −0.38 to +0.18 eV. Unaveraged, it is under 0.002, as in a gap or a very light band, from about −1.62 to −0.57 eV.", "The remaining notes are on the crystal's structure and ground state.", "The crystal's structure is within 0.1 Å of space group Fm-3m.", "In its magnetic order, a distortion strains the crystal by up to 0.2% and shifts atoms by up to 0.02 Å, which is averaged out in the structure that is given.", "Spin–orbit coupling takes the ground state's density of states at the Fermi level from 0.55 to 0.41 per eV per atom."]}, "run_times": {"this_property": ["Our DFT code, r²SCAN single point with density of states, 2 runs (20 atoms, 196 k-points, 1,183-point k-mesh for the density of states, spin-polarised): 2.3 to 4.9 min each on 16 vCPUs.", "Of these, the runs added for the analysis of the shells (methods run: r²SCAN) used 79 vCPU-minutes.", "Of these, the runs added for the analysis of the Fermi level (methods run: r²SCAN) used 37 vCPU-minutes.", "A calculation may also rest on runs that weren't added for it."]}}